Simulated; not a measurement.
{"material": "amorphous Si₆₆Y₂₆Al₈ oxide", "family": "silicate, aluminate and oxynitride glasses", "design": {"Al": 8, "Mg": 0, "Sr": 0, "La": 0, "Y": 26, "Sc": 0, "Ta": 0, "Ti": 0, "nitrogen": 0}, "nominal_atomic_percent": {"Si": 23.32, "Y": 9.19, "Al": 2.83, "O": 64.66}, "method": "One small cell of this glass, which a learned potential quenched from the melt. r²SCAN in the DFT code relaxed the atoms without spin, in a cell whose volume the potential had set, and HSE06 was run on the result. A gap lies between a cell's highest filled and lowest empty levels at Γ, so tail and defect states count. The formation energy is from the elements' crystals and O₂ and N₂ molecules, with no correction. The quench is many orders of magnitude faster than any real melt's, and the glass has no hydrogen or pores, so a deposited film may be denser or lighter. This composition may crystallise or unmix when it is really melted.", "check_against_measurements": "None of these values has been checked against measurements.", "atoms_in_the_cell": {"Al": 3, "O": 53, "Si": 19, "Y": 7}, "shows_crystalline_order": false, "formation_energy_ev_per_atom": -3.11, "r2scan_gap_ev": 4.743, "hse06_gap_ev": 5.816, "relaxation": {"converged": true, "steps": 10, "energy_change_ev": -0.145, "largest_force_left_ev_per_angstrom": 0.034}, "structure_from_the_learned_potential": {"cubic_cell_side_angstrom": 10.483, "positions_angstrom": {"Al": [[2.952, 6.472, 9.262], [5.742, 9.601, 7.783], [3.561, 0.443, 5.812]], "O": [[6.149, 4.171, 0.445], [3.495, 6.185, 4.509], [9.844, 7.311, 8.064], [2.342, 8.098, 9.412], [9.454, 4.9, 8.921], [9.219, 2.972, 4.342], [8.568, 4.533, 2.142], [6.822, 3.281, 6.417], [3.005, 2.328, 8.75], [0.889, 4.024, 2.344], [4.753, 0.774, 4.594], [3.226, 3.777, 3.32], [6.269, 0.739, 7.322], [0.443, 9.561, 8.133], [0.028, 0.645, 5.112], [8.338, 1.451, 1.454], [6.274, 8.962, 9.337], [2.484, 6.038, 2.11], [0.561, 9.259, 3.347], [2.376, 1.49, 6.513], [7.458, 6.624, 8.931], [5.045, 4.186, 8.35], [5.208, 8.784, 3.961], [5.527, 5.516, 6.131], [8.788, 7.99, 3.845], [0.344, 8.056, 5.734], [8.114, 0.646, 4.139], [6.017, 8.391, 6.555], [2.452, 9.902, 4.914], [4.12, 0.54, 10.243], [1.603, 5.341, 9.397], [3.257, 3.964, 6.509], [6.202, 0.187, 2.475], [8.206, 5.591, 6.705], [8.68, 1.634, 6.629], [0.091, 3.131, 10.196], [5.015, 5.54, 2.38], [8.682, 9.242, 6.596], [7.424, 4.967, 4.405], [4.236, 6.014, 10.331], [4.001, 9.847, 7.199], [0.036, 6.466, 1.102], [7.29, 2.428, 8.948], [1.674, 10.326, 0.369], [3.606, 10.288, 2.29], [3.607, 6.377, 7.579], [1.544, 1.517, 3.332], [6.534, 6.873, 0.787], [6.883, 2.706, 3.175], [8.569, 8.22, 0.267], [2.829, 2.191, 1.289], [0.307, 6.468, 3.575], [0.905, 3.506, 7.647]], "Si": [[9.179, 1.523, 5.105], [1.208, 0.107, 4.126], [7.4, 1.226, 2.708], [6.982, 4.821, 5.965], [10.411, 7.966, 4.164], [4.354, 4.973, 7.165], [3.016, 0.562, 0.967], [8.736, 6.111, 8.121], [3.591, 5.383, 3.148], [5.428, 5.586, 0.803], [8.062, 3.79, 3.492], [7.165, 7.816, 10.004], [2.384, 2.873, 7.357], [2.078, 2.885, 2.583], [10.073, 8.663, 7.085], [4.855, 10.237, 3.32], [0.927, 5.682, 2.228], [7.27, 2.019, 7.375], [0.516, 4.203, 9.095]], "Y": [[8.499, 3.204, 0.197], [4.996, 2.633, 9.731], [4.081, 7.758, 5.722], [8.495, 6.732, 2.036], [7.28, 9.134, 5.026], [0.399, 8.368, 10.222], [2.44, 10.403, 8.691]]}}, "structure_relaxed_by_dft": {"cubic_cell_side_angstrom": 10.483, "positions_angstrom": {"Al": [[2.953, 6.43, 9.262], [5.728, 9.58, 7.79], [3.558, 0.522, 5.811]], "O": [[6.204, 4.182, 0.441], [3.51, 6.219, 4.504], [9.869, 7.276, 8.068], [2.345, 8.044, 9.45], [9.438, 4.889, 8.961], [9.228, 2.96, 4.332], [8.574, 4.521, 2.13], [6.854, 3.223, 6.396], [2.978, 2.396, 8.728], [0.901, 4.025, 2.333], [4.694, 0.846, 4.554], [3.226, 3.786, 3.336], [6.374, 0.629, 7.163], [0.457, 9.548, 8.117], [0.034, 0.631, 5.115], [8.352, 1.414, 1.491], [6.266, 8.965, 9.35], [2.5, 6.041, 2.128], [0.585, 9.248, 3.362], [2.342, 1.536, 6.508], [7.456, 6.646, 8.926], [5.077, 4.199, 8.319], [5.156, 8.832, 4.0], [5.551, 5.468, 6.096], [8.779, 8.017, 3.848], [0.346, 8.062, 5.734], [8.094, 0.654, 4.182], [5.933, 8.354, 6.561], [2.462, 9.909, 4.947], [4.077, 0.577, 10.213], [1.621, 5.276, 9.396], [3.249, 4.004, 6.501], [6.187, 0.196, 2.493], [8.205, 5.562, 6.727], [8.753, 1.63, 6.665], [0.081, 3.062, 10.148], [5.034, 5.515, 2.387], [8.66, 9.18, 6.64], [7.463, 4.96, 4.415], [4.228, 5.923, 10.34], [3.992, 9.938, 7.225], [0.064, 6.461, 1.092], [7.242, 2.334, 8.927], [1.658, 10.353, 0.354], [3.587, 10.286, 2.277], [3.645, 6.389, 7.579], [1.575, 1.509, 3.352], [6.532, 6.882, 0.795], [6.887, 2.717, 3.175], [8.573, 8.211, 0.269], [2.818, 2.197, 1.288], [0.284, 6.473, 3.561], [0.864, 3.515, 7.614]], "Si": [[9.19, 1.528, 5.117], [1.22, 0.102, 4.138], [7.397, 1.231, 2.739], [7.005, 4.774, 5.973], [10.397, 7.963, 4.169], [4.379, 4.986, 7.146], [3.011, 0.565, 0.955], [8.739, 6.098, 8.142], [3.611, 5.389, 3.163], [5.446, 5.576, 0.806], [8.072, 3.786, 3.484], [7.166, 7.824, 10.011], [2.358, 2.937, 7.33], [2.089, 2.888, 2.594], [10.068, 8.632, 7.103], [4.828, 10.269, 3.327], [0.944, 5.682, 2.23], [7.298, 1.952, 7.351], [0.496, 4.177, 9.081]], "Y": [[8.491, 3.135, 0.173], [4.957, 2.712, 9.746], [3.978, 7.842, 5.719], [8.527, 6.739, 2.017], [7.236, 9.15, 5.081], [0.459, 8.416, 10.223], [2.408, 0.095, 8.666]]}}, "run_times": ["a learned potential's quench at 7 K/ps in LAMMPS, 4 melts to a run, 4 runs (399 atoms): 3,079 to 3,616 s each on 4 vCPUs (AMD EPYC, Intel Xeon).", "a learned potential's quench of 6 small cells in LAMMPS (82 atoms): 242 s on 4 vCPUs (AMD EPYC).", "r²SCAN relaxation, 6 runs (82 atoms): 19 to 42 s each on 16 vCPUs (AMD EPYC, Intel Xeon).", "r²SCAN single point, 6 runs (82 atoms): 6 to 17 s each on 16 vCPUs (AMD EPYC, Intel Xeon).", "HSE06 single point, 6 runs (82 atoms): 12 to 31 s each on 16 vCPUs (AMD EPYC, Intel Xeon)."]}